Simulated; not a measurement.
{"formula": "Cs2ZnPo2", "space_group": "Ibam", "property": "band gap", "method": {"name": "HSE06, without phonons or spin–orbit coupling, but for the values that name the coupling", "program": "dft", "known_error": "We have no test against measurement on compounds of Po or At, and in our tests on 56 of Tl, Pb or Bi, HSE06 without spin–orbit coupling missed the measured gap by 0.5 eV on average, and was usually too wide."}, "notes": ["HSE06's band edges were sought on its k-mesh, at points where the ground state's bands lie at or near their edges, and where its own levels pointed to a narrower gap. So a place that symmetry doesn't fix is usually taken from those bands, and is only rough.", "The change that spin–orbit coupling makes to the gap is from HSE06 made self-consistent with it.", "In our tests on 16 gaps under 4 eV, HSE06 with the coupling was 0.2 eV narrower than measured on average, and it can be 1 eV narrower in an ionic crystal.", "Coordinates of k are in the reciprocal axes of the conventional cell.", "The remaining notes are on the crystal's structure and ground state.", "Nearly all the compounds of Po from which the hull is built are copies of like elements' compounds, so a missing competing phase is likelier than usual."], "structure": {"cell": {"a": 7.927, "b": 15.435, "c": 7.307}, "sites": [["Cs", "8j", 0.1786, 0.3576, 0], ["Zn", "4a", 0, 0, 0.25], ["Po", "8j", 0.1798, 0.1005, 0]], "relaxed_in": "r²SCAN+rVV10", "starting_structure": "a guess, made by putting other elements into another crystal's structure, with its cell estimated from like compounds, by learned potentials and a fit to DFT's volumes"}, "values": {"band_gap_eV": 2.15, "gap_type": "indirect", "valence_top_at": "near k = (0, 0, 0.25)", "conduction_bottom_at": "Γ", "least_direct_gap_eV": 2.22, "least_direct_gap_at": "Γ", "band_gap_with_spin_orbit_eV": 1.48, "gap_type_with_spin_orbit": "direct, or nearly so", "least_direct_gap_with_spin_orbit_eV": 1.48}, "ground_state": {"method": "r²SCAN+rVV10", "program": "dft", "energy_above_hull_meV_per_atom": 0, "band_gap_eV": 1.83, "band_gap_with_spin_orbit_eV": 1.25, "magnetic_order": "none"}, "notes_on_the_results": {"notes": ["At their nearest, the two edges' k-points lie 0.21 Å⁻¹ apart."]}, "run_times": {"this_property": ["HSE06 single point with band energies, 2 runs (10 atoms): 35 s (16 k-points, bands at 2 k-points) and 63 s (32 k-points, bands at 4 k-points) on 16 vCPUs (Intel Xeon).", "HSE06+SOC single point with band energies (10 atoms, 16 k-points, bands at 2 k-points): 5.5 min on 32 vCPUs (Intel Xeon).", "Together these used 3.4 vCPU-hours."]}}